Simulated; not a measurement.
{"material": "F-43m ScNiSb(110) on P-4m2 AlInAs₂(100) [zincblende (110)]", "family": "junctions of semiconductors and insulators", "design": {"substrate": "AlInAs2", "film": "ScNiSb", "fit": 1}, "method": "One abrupt interface between two stoichiometric slabs in vacuum, at 0 K, with the film strained to the substrate. Indices are on the axes of each space group's standard setting. Each crystal was relaxed beforehand in r²SCAN+rVV10 in VASP. The learned potential PET-MAD ranked its faces and endings, and with D3 chose the arrangement, and but for magnetic metals and some other magnets set the film's thinning and inner displacements and each slab's far face, which DFT holds as they are. r²SCAN+rVV10 in our DFT code (PAW, 480 eV, dipole correction) relaxed up to 6 Å on each side of the interface, and the same atoms of each slab alone, for up to three pairs of endings. The values are those of the pair with the highest work of separation less the cost of its two cuts, which is the potential's less what the bare slabs gain in DFT. Band edges are those of the unstrained bulk crystals in HSE06, plus any spin–orbit shift from r²SCAN in VASP, lined up by the atoms' potentials in each slab's middle, and followed to the interface along any field there.", "check_against_measurements": {"summary": "The valence offsets were compared with published measurements on 103 pairs, whatever face was measured, and the conduction offsets on 40, many of them derived from measured gaps. They were 0.91 and 0.93 eV off (root mean square). Half of the valence offsets were within 0.38 eV, but 19 missed by over 1 eV, and the worst by 3.9 eV. Sorted afterwards, those with a face that is said to be made neutral by a partly filled plane, or with a warning of a field, did no better than predicting no change, and those with a gap of over 6 eV were about 1.2 eV off. The work and the dipole are unchecked. About a fifth of the library was added after this comparison: most of its magnets, ordered alloys and semimetals, every crystal of over 24 atoms, and those with Pr, Nd or a noble gas.", "properties": {"valence offset": {"bar": "missed, with a mean error in a change of 0.92 eV, against a bar of 0.35 and 1.76 for predicting no change", "least_change_taken_as_resolved": "0.95 eV"}, "conduction offset": {"bar": "missed, with a mean error in a change of 0.70 eV, against a bar of 0.35 and 1.42 for predicting no change", "least_change_taken_as_resolved": "0.95 eV"}}}, "known_limit": "Our DFT code often warns that a k-mesh, which is shifted off Γ, lacks the crystal's symmetry. For 107 bulk crystals with that warning, the HSE06 gaps were within 0.1 eV of VASP's. Its effect on the slabs is untested.", "warnings": ["Under this face, AlInAs₂'s ordered cell has planes with unlike shares of In and Al, where a random alloy's are alike. So its bare levels and the values belong to this ordering and ending, and needn't be the alloy's.", "AlInAs₂ is a small ordered cell, which stands for a crystal whose mixed atoms are usually disordered. Its gap and band edges may differ from a random one's by a few tenths of an eV.", "Nothing tests how far the two crystals would react in time, or whether this interface could be grown. Other faces, endings or oxygen contents can give very different values."], "caution": "Some of these results are doubtful; see the notes after them.", "substrate": {"formula": "AlInAs2", "space_group": "P-4m2", "lattice_lengths_A": [4.14, 4.14, 5.898], "face": "(100)", "cells_in_the_ending": 1, "outer_planes_before_relaxing": "AlAs, InAs at 2.1 Å", "on_the_relaxed_bare_face": "each element's outermost atom lies at a depth of 0.0 Å for As, 0.8 Å for Al and 2.2 Å for In", "hse06_gap_eV": 1.4, "r2scan_rvv10_gap_without_spin_orbit_coupling_eV": 1.22, "spin_orbit_coupling_included": true, "bare_ionisation_energy_eV": 5.45, "bare_electron_affinity_eV": 4.05}, "film": {"formula": "ScNiSb", "space_group": "F-43m", "lattice_lengths_A": [6.066, 6.066, 6.066], "face": "(110)", "cells_in_the_ending": 1, "outer_planes_before_relaxing": "ScNiSb, ScNiSb at 2.1 Å", "on_the_relaxed_bare_face": "each element's outermost atom lies at a depth of 0.0 Å for Sb, 0.2 Å for Sc and 0.3 Å for Ni", "note": "The lattice lengths are the unstrained crystal's, and the bare levels the strained film's.", "hse06_gap_eV": 0.36, "r2scan_rvv10_gap_without_spin_orbit_coupling_eV": 0.35, "spin_orbit_coupling_included": true, "bare_ionisation_energy_eV": 3.99, "bare_electron_affinity_eV": 3.63}, "fit": "1 cell of ScNiSb(110) on 1 of AlInAs₂(100), with [1-10] along [010], in 24.4 Å² and 57 atoms; the film is strained by −2.8% and −3.5% in the plane and +2.1% along its normal", "values": {"valence_offset_eV": 1.28, "conduction_offset_eV": 0.25, "work_of_separation_J_per_m2": 2.1, "shortest_distance_across_A": 2.43, "interface_dipole_eV": -0.18, "alignment": "staggered (type II), with the lower conduction edge in AlInAs₂ and the higher valence edge in ScNiSb"}, "standard_errors": {"valence_offset_eV": 0.2, "conduction_offset_eV": 0.2, "interface_dipole_eV": 0.2}, "definitions": {"valence_offset_eV": "The film's valence edge less the substrate's.", "conduction_offset_eV": "The film's conduction edge less the substrate's.", "work_of_separation_J_per_m2": "The energy to part the interface into two relaxed slabs, with the film still strained.", "shortest_distance_across_A": "The shortest distance between an atom of the substrate and one of the film.", "interface_dipole_eV": "How far joining raises the film's levels against the substrate's, from where a common vacuum level puts them.", "standard_errors": "Rough allowances for tied endings, a field in a slab, charge in r²SCAN's bands or a semimetal's gap on the k-mesh. They aren't statistical, and leave out the method's own error."}, "search": ["the learned potential PET-MAD, with D3's dispersion, relaxed 32 placings of 2 pairs of endings, and has a work of separation of 2.15 J/m² for this one", "AlInAs₂ ends, before relaxing and in one cell of its face, in AlAs, InAs at 2.1 Å", "ScNiSb ends, before relaxing and in one cell of its face, in ScNiSb, ScNiSb at 2.1 Å", "AlInAs₂'s indices are on its ordered cell's axes, and its (100) is the (110) face of its parent zincblende"], "other_endings": ["in the same DFT with AlInAs₂ ending in InAs, AlAs at 2.1 Å, which ranks 0.12 J/m² behind: valence offset +1.35 eV, conduction offset +0.31 eV, dipole +0.00 eV and work of separation 1.99 J/m², with a bare ionisation energy of 5.33 eV for AlInAs₂ and Ni–As nearest across (its joined cell's furthest atom, of As, moved 0.25 Å; less sure, for charge in r²SCAN's own bands)"], "bonding": "shortest distance across 2.43 Å (Ni–As, the film's atom first); contacts within 1.17 times their covalent radii and 0.7 Å of both atoms' shortest: Ni–As 4.1 per nm² at 2.43 Å, Sb–Al 4.1 per nm² at 2.72 Å, Sc–Al 4.1 per nm² at 2.82 Å, Sc–As 8.2 per nm² at 2.89 Å", "structure": {"cell_A": [[4.14, 0.0, 0.0], [0.0, 5.898, 0.0], [0.0, 0.0, 60.48]], "symbols": "In As Al As In As Al As In As Al As In As Al As In As Al As In As Al As Sc Ni Sb Sc Ni Sb Sc Ni Sb Sc Ni Sb Sc Ni Sb Sc Ni Sb Sc Ni Sb Sc Ni Sb Sc Ni Sb Sc Ni Sb Sc Ni Sb", "substrate_atoms": 24, "positions_from_the_learned_potential_A": [[4.14, 5.46, 7.36], [2.07, 4.08, 6.71], [2.07, 2.95, 8.89], [0.0, 1.6, 8.95], [0.0, 5.88, 11.05], [2.07, 4.27, 11.01], [2.07, 2.95, 13.09], [0.0, 1.6, 13.09], [0.0, 0.0, 15.16], [2.07, 4.3, 15.16], [2.07, 2.95, 17.23], [0.0, 1.6, 17.23], [0.0, 0.0, 19.3], [2.07, 4.3, 19.3], [2.07, 2.95, 21.37], [0.0, 1.6, 21.37], [0.0, 0.0, 23.44], [2.07, 4.3, 23.44], [2.07, 2.92, 25.46], [4.14, 1.59, 25.55], [4.14, 0.03, 27.66], [2.07, 4.33, 27.49], [2.06, 3.01, 29.49], [4.13, 1.5, 29.85], [2.06, 1.51, 53.57], [4.14, 5.87, 53.45], [2.07, 4.42, 53.77], [4.14, 4.49, 51.45], [2.07, 3.01, 51.41], [4.13, 1.53, 51.42], [2.07, 1.55, 49.25], [4.14, 0.07, 49.25], [2.06, 4.47, 49.25], [4.13, 4.5, 47.08], [2.07, 3.02, 47.08], [4.13, 1.52, 47.08], [2.06, 1.55, 44.89], [4.14, 0.07, 44.89], [2.06, 4.47, 44.89], [4.13, 4.5, 42.7], [2.07, 3.02, 42.7], [4.13, 1.52, 42.7], [2.06, 1.55, 40.51], [4.14, 0.07, 40.51], [2.06, 4.47, 40.51], [4.13, 4.5, 38.32], [2.07, 3.02, 38.32], [4.13, 1.52, 38.32], [2.07, 1.55, 36.16], [4.13, 0.07, 36.16], [2.06, 4.47, 36.15], [4.13, 4.49, 33.94], [2.06, 3.02, 33.99], [4.13, 1.52, 34.0], [2.07, 1.53, 31.88], [4.13, 0.09, 31.82], [2.06, 4.49, 31.76]], "relaxed_positions_A": [[4.14, 5.46, 7.36], [2.07, 4.08, 6.71], [2.07, 2.95, 8.89], [0.0, 1.6, 8.95], [0.0, 5.88, 11.05], [2.07, 4.27, 11.01], [2.07, 2.95, 13.09], [0.0, 1.6, 13.09], [0.0, 0.0, 15.16], [2.07, 4.3, 15.16], [2.07, 2.95, 17.23], [0.0, 1.6, 17.23], [0.0, 0.0, 19.3], [2.07, 4.3, 19.3], [2.07, 2.95, 21.37], [0.0, 1.6, 21.37], [0.0, 0.0, 23.44], [2.07, 4.3, 23.44], [2.07, 2.92, 25.48], [4.14, 1.58, 25.55], [4.14, 0.04, 27.69], [2.07, 4.34, 27.49], [2.07, 3.02, 29.51], [4.14, 1.49, 29.87], [2.06, 1.5, 53.63], [4.14, 5.87, 53.5], [2.07, 4.42, 53.83], [4.14, 4.48, 51.51], [2.07, 3.01, 51.46], [4.13, 1.52, 51.48], [2.07, 1.54, 49.3], [4.14, 0.07, 49.3], [2.06, 4.46, 49.31], [4.13, 4.49, 47.14], [2.07, 3.02, 47.14], [4.14, 1.52, 47.14], [2.06, 1.54, 44.95], [4.14, 0.07, 44.95], [2.07, 4.46, 44.95], [4.13, 4.49, 42.76], [2.07, 3.02, 42.76], [4.14, 1.52, 42.76], [2.06, 1.54, 40.57], [4.14, 0.07, 40.57], [2.07, 4.46, 40.57], [4.13, 4.49, 38.38], [2.07, 3.02, 38.38], [4.14, 1.52, 38.38], [2.07, 1.54, 36.21], [4.14, 0.06, 36.2], [2.07, 4.47, 36.19], [4.14, 4.49, 33.99], [2.07, 3.01, 34.01], [4.14, 1.52, 34.04], [2.07, 1.53, 31.89], [4.14, 0.1, 31.86], [2.07, 4.49, 31.8]], "largest_force_eV_per_A": 0.019}, "notes_on_the_results": {"warnings": ["In the slab of ScNiSb, the elements' potentials have shifted from the bulk's by amounts that differ by 0.32 eV, and their mean places its edges.", "In r²SCAN's narrower gaps the two crystals' bands overlap, so charge that passes between them may make the offsets too small."]}, "run_times": ["structure search with the learned potential PET-MAD and D3 (57 atoms): 121 s on 16 vCPUs (AMD EPYC).", "r²SCAN+rVV10 potentials and edges of a bulk crystal in our DFT code, 2 runs (3 to 4 atoms): 4 to 5 s each on 16 vCPUs (AMD EPYC).", "HSE06 band edges of a bulk crystal in our DFT code, 2 runs (3 to 4 atoms): 7 to 17 s each on 16 vCPUs (AMD EPYC).", "r²SCAN+rVV10 relaxation of a slab in our DFT code, 5 runs (24 to 57 atoms): 20 to 377 s each on 16 vCPUs (AMD EPYC, Intel Xeon).", "r²SCAN+rVV10 single point of a slab in our DFT code, 5 runs (24 to 57 atoms): 16 to 119 s each on 16 vCPUs (AMD EPYC, Intel Xeon)."]}